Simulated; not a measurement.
{"subject": "Segregation of Mg to the Σ7 (321)[-111] symmetric tilt boundary of Ir (fcc)", "series": ["Guests at the Σ7 (321)[-111] symmetric tilt boundary of Ir (fcc), in which the guest changes", "Mg at the grain boundaries of Ir (fcc), in which the boundary changes", "Mg at the Σ7 (321)[-111] symmetric tilt boundary of fcc metals, in which the host changes"], "method": "Plane-wave PAW r²SCAN, at a cutoff of 570 eV, with no spin–orbit coupling, zero-point energy or entropy. The periodic cell has 144 sites and one guest for every 0.83 nm² of the boundary, 8.6 Å from its images. Its size is fixed, and its second boundary, whose atoms are held, is 12.6 Å away. The learned potential PET-MAD proposed forms at the boundary from 22 starts. r²SCAN relaxed 6 of those forms, mostly the likeliest to be lowest. The perfect crystal, in a cell of 108 sites, was searched likewise. The starts had the guest both on sites and in holes, and an atom that it replaces goes to the perfect crystal. A guest beside a vacancy wasn't tried, and a large one may lie lower there. Relaxations ran to 0.015 eV/Å, looser than the program's default, on 5 k-points with a Gaussian smearing of 0.25 eV. Each energy is a single point on 29 k-points, at a smearing of 0.15 eV, with a search for lower electronic states, extrapolated to no smearing. In those the program solves a few k-points and interpolates to the rest, which isn't its default, and the search's trials take a coarser mesh. The other cells' meshes are about as dense. The other methods are such single points on r²SCAN's lowest structures, scaled to their own volume of Ir: PBEsol (330 eV, lengths × 0.9959) and RPBE (330 eV, lengths × 1.011). Neighbours are an element's atoms up to 1.25 times as far as its nearest. A segregation energy is a form's energy less that of the guest's lowest form in the perfect crystal, so a negative one means that the boundary binds it. Whether the guest would dissolve or precipitate isn't tested.", "known_errors": "In our tests on 14 cases in metals, twice the area moved the lowest segregation energy by 0.04 eV on average (6% of the mean size, and at most 0.20 eV), and the change in the work of separation by 0.05 eV on average (5% of the mean size, and at most 0.39 eV). Harder searches on other potentials found a form over 0.05 eV lower, in the bulk or at the boundary, in none of 40 random cases, and on the faces in 1 of 40.", "lab_check": "This sort missed its lab check, of segregation energies in metals. Differences between guests' enthalpies in one metal were off by 0.43 eV, or 139% of their measured size. The median of three of our higher-energy boundaries stood for a polycrystal. Ours is the lowest site's energy at 0 K, while a measurement is made hot, and averages over many sites.", "clean_boundary": {"method": "r²SCAN", "crystal": "fcc", "sigma": 7, "disorientation_deg": 38.21, "energy_J_m2": 1.521, "excess_volume_A": 0.28, "work_of_separation_J_m2": 4.77, "roomiest_hole_radius_A": 2.17, "roomiest_hole_radius_in_the_bulk_A": 1.92, "repeat_in_coincidence_cells": 1, "found_by": "A search of 1,725 trials on interatomic potentials, ranked by the learned PET-MAD, varied the grains' slide, the boundary's number of atoms and its repeat, at the crystal's composition. r²SCAN relaxed the lowest candidates, and this is the lowest of those that ended soundly, or the simplest that ties with it."}, "in_the_perfect_crystal": [{"form": "in place of Ir", "r²SCAN": {"site_without_the_guest": {"neighbours": "12 Ir at a mean 2.72 Å", "Voronoi_volume_A3": 14.2}, "guest_to_neighbours_A": {"Ir": [2.73, 2.73, 2.73, 2.73, 2.73, 2.73, 2.73, 2.73, 2.73, 2.73, 2.73, 2.73]}, "guest_Voronoi_volume_A3": 14.4, "largest_move_of_the_host_A": 0.02, "guest_Bader_charge_e": 1.64}}], "at_the_boundary": [{"form": "in place of Ir, 2.0 Å from the plane", "such_places_per_nm2": 7.23, "r²SCAN": {"site_without_the_guest": {"neighbours": "12 Ir at a mean 2.78 Å", "Voronoi_volume_A3": 15.1}, "guest_to_neighbours_A": {"Ir": [2.68, 2.69, 2.69, 2.73, 2.76, 2.78, 2.79, 2.8, 2.82, 2.83, 2.9, 3.11]}, "guest_Voronoi_volume_A3": 15.7, "largest_move_of_the_host_A": 0.1, "guest_Bader_charge_e": 1.65, "segregation_energy_eV": -0.17}}, {"form": "in place of Ir, 3.5 Å from the plane", "such_places_per_nm2": 7.23, "r²SCAN": {"site_without_the_guest": {"neighbours": "12 Ir at a mean 2.73 Å", "Voronoi_volume_A3": 14.4}, "guest_to_neighbours_A": {"Ir": [2.72, 2.72, 2.73, 2.73, 2.73, 2.74, 2.74, 2.75, 2.77, 2.78, 2.78, 2.8]}, "guest_Voronoi_volume_A3": 14.7, "largest_move_of_the_host_A": 0.04, "guest_Bader_charge_e": 1.65, "segregation_energy_eV": -0.16}}, {"form": "in place of Ir, 0.9 Å from the plane (the roomiest site)", "such_places_per_nm2": 7.23, "r²SCAN": {"site_without_the_guest": {"neighbours": "10 Ir at a mean 2.72 Å", "Voronoi_volume_A3": 15.6}, "guest_to_neighbours_A": {"Ir": [2.55, 2.57, 2.62, 2.7, 2.73, 2.78, 2.86, 2.94, 3.0, 3.07, 3.07]}, "guest_Voronoi_volume_A3": 16.3, "largest_move_of_the_host_A": 0.17, "guest_Bader_charge_e": 1.64, "segregation_energy_eV": -0.06}}, {"form": "in place of Ir, 1.4 Å from the plane", "such_places_per_nm2": 7.23, "r²SCAN": {"site_without_the_guest": {"neighbours": "11 Ir at a mean 2.73 Å", "Voronoi_volume_A3": 15.2}, "guest_to_neighbours_A": {"Ir": [2.58, 2.66, 2.69, 2.71, 2.74, 2.78, 2.79, 2.84, 2.87, 2.89, 2.96]}, "guest_Voronoi_volume_A3": 15.9, "largest_move_of_the_host_A": 0.2, "guest_Bader_charge_e": 1.63, "segregation_energy_eV": 0.08}}, {"form": "in place of Ir, 2.5 Å from the plane", "such_places_per_nm2": 7.23, "r²SCAN": {"site_without_the_guest": {"neighbours": "11 Ir at a mean 2.70 Å", "Voronoi_volume_A3": 14.7}, "guest_to_neighbours_A": {"Ir": [2.65, 2.65, 2.67, 2.71, 2.72, 2.73, 2.73, 2.75, 2.77, 2.78, 2.82]}, "guest_Voronoi_volume_A3": 15.2, "largest_move_of_the_host_A": 0.07, "guest_Bader_charge_e": 1.64, "segregation_energy_eV": 0.1}}, {"form": "in place of Ir, 3.0 Å from the plane (the tightest site)", "such_places_per_nm2": 7.23, "r²SCAN": {"site_without_the_guest": {"neighbours": "12 Ir at a mean 2.70 Å", "Voronoi_volume_A3": 14.0}, "guest_to_neighbours_A": {"Ir": [2.65, 2.66, 2.69, 2.69, 2.71, 2.71, 2.71, 2.72, 2.73, 2.75, 2.76, 2.81]}, "guest_Voronoi_volume_A3": 14.2, "largest_move_of_the_host_A": 0.05, "guest_Bader_charge_e": 1.64, "segregation_energy_eV": 0.25}}], "lowest_form": {"segregation_energy_eV": {"r²SCAN": -0.17, "PBEsol": -0.19, "RPBE": -0.2}, "agreement": "The methods agree on the sign. In r²SCAN, PBEsol and RPBE the boundary binds the guest. They span 0.03 eV, or 15% of the largest."}, "cohesion": {"method": "The cell is parted at the weakest cut that was found for the clean boundary (others may be as weak) by 13 Å of vacuum, with a dipole correction, and relaxed. The change in the work of separation is the guest's energy on the faces less that in its lowest form at the boundary (Rice and Wang's measure), so a positive one strengthens it and a negative one embrittles it. This is ideal brittle parting, with no plasticity, and it matters only as far as the guest gathers there. r²SCAN relaxed 4 of the potential's forms on the faces. Some places that would also draw an added Ir atom out of the perfect crystal aren't counted for an added guest.", "lab_check": "This sort passed its lab check, of the sign of a guest's effect on cohesion in metals. Most of those measurements are loose, and the size of the change is unchecked.", "with_the_guest_in_its_lowest_form_on_or_just_under_either_face": {"form": "in place of Ir, 0.2 Å beyond the outermost plane of a face", "r²SCAN": {"site_without_the_guest": {"neighbours": "6 Ir at a mean 2.62 Å"}, "guest_to_neighbours_A": {"Ir": [2.72, 2.75, 2.77, 2.81, 2.81, 2.87]}, "largest_move_of_the_host_A": 0.09, "guest_Bader_charge_e": 1.54, "change_in_work_function_eV": -0.42, "segregation_energy_eV": -1.62}, "change_in_work_of_separation_eV_per_guest": {"r²SCAN": -1.45, "PBEsol": -1.72, "RPBE": -1.25}, "at_this_coverage": {"r²SCAN": {"J_m2": -0.28, "percent_of_the_clean_work": -5.9}}, "agreement": "The methods agree on the sign. In r²SCAN, PBEsol and RPBE it lowers the work of separation of the boundary. They span 0.47 eV, or 27% of the largest."}, "with_the_guest_left_where_that_cut_finds_it": {"form": "in place of Ir, 1.0 Å beneath the outermost plane of a face, though open to the vacuum", "r²SCAN": {"site_without_the_guest": {"neighbours": "10 Ir at a mean 2.71 Å"}, "guest_off_that_site_A": 0.34, "guest_to_neighbours_A": {"Ir": [2.71, 2.72, 2.72, 2.75, 2.77, 2.81, 2.87, 2.91, 2.98, 3.01]}, "largest_move_of_the_host_A": 0.16, "guest_Bader_charge_e": 1.62, "change_in_work_function_eV": -0.05, "segregation_energy_eV": -0.38}, "change_in_work_of_separation_eV_per_guest": {"r²SCAN": -0.21, "PBEsol": -0.26, "RPBE": -0.18}, "at_this_coverage": {"r²SCAN": {"J_m2": -0.04, "percent_of_the_clean_work": -0.9}}, "agreement": "The methods agree on the sign. In r²SCAN, PBEsol and RPBE it lowers the work of this parting, which isn't the easiest. They span 0.08 eV, or 31% of the largest."}}, "structure": {"about": "The lowest form at the boundary, relaxed in r²SCAN, in Å, from the guest outwards. The boundary is normal to z.", "cell": [[8.88, -4.153, 0.0], [2.22, 8.306, 0.0], [0.0, 0.0, 25.233]], "atoms": "Mg 0.00 0.00 0.00; Ir 2.33 0.26 1.32; Ir -1.17 0.29 2.40; Ir -0.02 -2.67 0.38; Ir -2.21 1.56 0.42; Ir 2.23 -1.49 -0.66; Ir -0.03 2.70 -0.69; Ir 2.24 1.19 -1.16; Ir -2.23 -0.30 -1.66; Ir -0.01 -1.79 -2.18; Ir -0.01 0.88 -2.69; Ir -2.37 -1.38 0.95; Ir 0.90 -1.35 2.66; Ir 2.04 2.74 0.95; Ir 1.07 1.52 3.21; Ir -2.21 -2.94 -1.16; Ir -2.22 2.35 -2.17; Ir 2.18 -0.59 -3.20; Ir -1.27 2.80 2.72; Ir -4.40 0.28 1.29; Ir 0.03 4.43 1.30; Ir 4.32 -1.37 0.93; Ir 1.12 -3.88 2.35; Ir -1.17 -1.49 4.31; Ir -2.21 4.15 -0.14; Ir 2.24 -4.15 -0.14; Ir -4.43 1.18 -1.16; Ir 4.45 1.56 0.41; Ir -4.45 -1.49 -0.66; Ir 4.44 -0.30 -1.65; Ir -0.01 -4.45 -1.66; Ir 2.21 -3.26 -2.68; Ir 2.20 2.07 -3.73; Ir -2.23 0.59 -4.21; Ir -0.02 3.56 -3.23; Ir -2.24 -2.07 -3.73; Ir -0.03 -0.90 -4.76; Ir 3.32 -0.01 3.81; Ir -1.15 1.19 4.82; Ir -3.39 -0.01 3.81; Ir 3.29 -2.60 3.21; Ir -3.35 -2.61 3.24; Ir 1.07 -0.30 5.29; Ir 4.43 2.38 -2.18; Ir -0.01 -3.57 -4.23; Ir -0.02 1.77 -5.26; Ir -4.48 -0.60 -3.23; Ir 1.09 4.14 3.78; Ir 1.06 -2.96 4.78; Ir 3.27 2.66 4.29; Ir -3.32 4.44 2.36; Ir -3.39 2.66 4.30; Ir -2.23 5.04 -2.69; Ir 4.43 0.59 -4.21; Ir 4.42 -2.07 -3.73; Ir 2.20 0.28 -5.75; Ir 2.20 -2.39 -5.25; Ir -2.25 3.25 -4.76; Ir 1.06 2.36 5.82; Ir -1.15 3.86 5.30; Ir -2.25 -1.19 -6.29; Ir 3.17 -5.50 2.71; Ir 3.27 -1.79 5.82; Ir -3.39 -1.79 5.83; Ir -1.16 -0.59 6.87; Ir 3.28 0.89 6.33; Ir -1.16 -3.27 6.33; Ir -3.38 0.89 6.34; Ir -0.02 4.44 -5.76; Ir -4.46 0.29 -5.76; Ir 2.20 -5.05 -4.76; Ir 2.19 2.97 -6.28; Ir -4.46 -2.39 -5.25; Ir -0.02 -2.67 -6.80; Ir -2.25 1.48 -6.80; Ir -0.04 -0.01 -7.33; Ir 3.28 -4.45 5.30; Ir 1.06 -2.07 7.37; Ir -1.16 2.08 7.38; Ir 4.41 -1.19 -6.29; Ir -3.37 5.34 4.80; Ir 1.07 0.59 7.86; Ir 4.42 1.48 -6.80; Ir 2.18 -1.49 -7.82; Ir -0.04 2.65 -7.82; Ir 1.05 -4.74 6.86; Ir -3.38 3.56 6.87; Ir 2.19 1.18 -8.32; Ir 2.18 -4.16 -7.33; Ir -2.26 4.14 -7.32; Ir 3.28 -0.90 8.40; Ir 1.05 3.25 8.41; Ir -3.38 -0.90 8.41; Ir -2.25 -2.97 -8.33; Ir -2.29 -0.30 -8.84; Ir -4.48 -1.50 -7.82; Ir 3.29 -3.56 7.86; Ir -1.15 4.75 7.86; Ir -1.15 -2.39 8.89; Ir 5.50 2.08 7.37; Ir -1.15 0.28 9.40; Ir -4.47 1.18 -8.32; Ir -0.05 -1.85 -9.39; Ir 3.29 1.77 8.89; Ir -3.37 1.76 8.89; Ir 4.37 -0.30 -8.84; Ir -0.07 -4.46 -8.84; Ir -2.27 2.30 -9.39; Ir 0.08 1.05 -9.91; Ir 1.07 -1.19 9.93; Ir 1.07 -3.87 9.40; Ir -1.16 2.96 9.94; Ir 2.12 -0.59 -10.26; Ir 1.07 1.48 10.44; Ir 4.38 2.30 -9.39; Ir 2.30 -3.11 -9.91; Ir -0.09 3.56 -10.26; Ir -3.37 4.44 9.40; Ir -4.54 -0.59 -10.26; Ir 3.29 -2.67 10.44; Ir -3.37 -2.67 10.44; Ir -2.14 5.20 -9.91; Ir -1.20 -0.59 -11.33; Ir 3.28 -0.01 10.97; Ir -3.38 -0.01 10.97; Ir -1.16 -1.50 11.46; Ir 3.29 -5.35 9.94; Ir 1.06 4.14 10.97; Ir -1.14 1.18 11.97; Ir -1.03 -3.11 -11.68; Ir -3.25 1.05 -11.68; Ir 3.41 1.05 -11.68; Ir 3.28 2.66 11.46; Ir -3.38 2.66 11.47; Ir 1.01 -4.75 -11.33; Ir -3.43 3.56 -11.33; Ir 1.08 -2.97 11.97; Ir 1.06 2.30 -12.20; Ir 1.04 -0.30 12.48; Ir 3.27 -1.85 -12.20; Ir -3.39 -1.85 -12.20; Ir -1.18 3.85 12.48; Ir -3.36 5.33 11.97; Ir 3.26 -4.46 12.48"}, "run_times": ["relaxations with the learned potential PET-MAD, which propose the guest's sites, 3 runs (108 to 144 atoms): 93 to 191 s each on 16 vCPUs (AMD EPYC).", "r²SCAN relaxation, 3 runs (108 to 109 atoms): 135 to 488 s each on 8 vCPUs (AMD EPYC).", "r²SCAN single point, with a search for lower electronic states, in the DFT code, 9 runs (108 to 144 atoms): 302 to 2,343 s each on 16 vCPUs (AMD EPYC, AMD EPYC 9755, Intel Xeon).", "PBEsol stresses of the perfect crystal, for its lattice, in the DFT code (1 atoms): 5 s on 16 vCPUs (AMD EPYC).", "PBEsol single point, with a search for lower electronic states, in the DFT code, 2 runs (108 atoms): 139 to 236 s each on 8 vCPUs (AMD EPYC).", "RPBE stresses of the perfect crystal, for its lattice, in the DFT code (1 atoms): 5 s on 16 vCPUs (AMD EPYC).", "RPBE single point, with a search for lower electronic states, in the DFT code, 2 runs (108 atoms): 145 to 300 s each on 8 vCPUs (AMD EPYC).", "r²SCAN relaxation, 8 runs (144 atoms): 338 to 799 s each on 16 vCPUs (AMD EPYC, Intel Xeon, Intel Xeon 6975P-C).", "PBEsol single point, with a search for lower electronic states, in the DFT code, 3 runs (144 atoms): 29 to 36 s each on one H100.", "PBEsol single point, with a search for lower electronic states, in the DFT code, 2 runs (144 atoms): 26 to 38 s each on one H200.", "RPBE single point, with a search for lower electronic states, in the DFT code, 3 runs (144 atoms): 26 to 33 s each on one H100.", "RPBE single point, with a search for lower electronic states, in the DFT code, 2 runs (144 atoms): 22 to 40 s each on one H200.", "r²SCAN relaxation (144 atoms): 23 s on one H200.", "r²SCAN relaxation, 5 runs (144 atoms): 19 to 29 s each on one H100.", "r²SCAN single point, with a search for lower electronic states, in the DFT code (144 atoms): 102 s on one H200.", "r²SCAN single point, with a search for lower electronic states, in the DFT code, 2 runs (144 atoms): 106 to 111 s each on one H100."]}